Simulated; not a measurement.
{"formula": "Al2GeS4", "space_group": "Cccm", "property": "effective masses", "method": {"name": "r²SCAN without spin–orbit coupling or phonons, as the bare bands' conductivity masses, averaged over each edge's carriers at 300 K", "program": "The DFT code and BoltzTraP2 26.3.1", "known_error": "In our tests against HSE06 with spin–orbit coupling, r²SCAN's mean masses were 8% off for the electrons of 12 semiconductors and 13% off for the holes of nine, which were mostly too light."}, "notes": ["A carrier's mass is the harmonic mean over directions.", "The distance to the next band is the least at one k-point, among the states within 0.1 eV of the edge.", "Coordinates of k are in the reciprocal axes of the conventional cell.", "The remaining notes are on the crystal's structure and ground state.", "The gap in r²SCAN is typically 20 to 30% too narrow, by our tests."], "structure": {"cell": {"a": 5.944, "b": 9.948, "c": 9.92}, "sites": [["Al", "8l", 0.0016, 0.265, 0], ["Ge", "4a", 0, 0, 0.25], ["S", "8k", 0.25, 0.25, 0.1719], ["S", "8l", 0.2266, 0.9201, 0]], "relaxed_in": "r²SCAN", "starting_structure": "a guess, made by putting other elements into another crystal's structure, and relaxing or resizing it with learned potentials"}, "values": {"electron_mass_mₑ": 0.77, "electron_masses_by_direction_mₑ": {"along b": 0.37, "along a": 1.5, "along c": 1.9}, "electron_density_of_states_mass_mₑ": 2.7, "effective_density_of_conduction_states_at_300_K_per_cm3": 1.1e+20, "conduction_bottom_at": "zone-boundary point k = (0, 1, 0)", "distance_to_the_next_conduction_band_eV": 0.0, "hole_mass_mₑ": 0.67, "hole_masses_by_direction_mₑ": {"along c": 0.29, "along b": 1.4, "along a": 3.8}, "hole_density_of_states_mass_mₑ": 1.1, "effective_density_of_valence_states_at_300_K_per_cm3": 3e+19, "valence_top_at": "zone-boundary point k = (0, 1, 0)", "distance_to_the_next_valence_band_eV": 0.08}, "ground_state": {"method": "r²SCAN", "program": "dft", "energy_above_hull_meV_per_atom": 128, "magnetic_order": "none"}, "run_times": {"this_property": ["r²SCAN single point with band energies (14 atoms, 32 k-points, bands at 40 k-points): 13 s on 4 vCPUs (AMD EPYC).", "r²SCAN single point with band energies, 5 runs (14 atoms, 32 k-points): from 11 s (bands at 253 k-points) to 14 s (bands at 320 k-points) on 16 vCPUs (AMD EPYC), summing to 66 s.", "BoltzTraP2, band interpolation and Boltzmann transport (14 atoms, 7 bands, 749 irreducible k-points): 19 s on 4 vCPUs (AMD EPYC).", "Together these used 20 vCPU-minutes."]}}